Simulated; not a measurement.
{"material": "Pnma Sb₂Se₃(100) on P-4m2 AlInAs₂(100) [zincblende (110)]", "family": "junctions of semiconductors and insulators", "design": {"substrate": "AlInAs2", "film": "Sb2Se3", "fit": 1}, "method": "One abrupt interface between two stoichiometric slabs in vacuum, at 0 K, with the film strained to the substrate. Indices are on the axes of each space group's standard setting. Each crystal was relaxed beforehand in r²SCAN+rVV10 in VASP. The learned potential PET-MAD ranked its faces and endings, and with D3 chose the arrangement, and but for magnetic metals and some other magnets set the film's thinning and inner displacements and each slab's far face, which DFT holds as they are. r²SCAN+rVV10 in our DFT code (PAW, 480 eV, dipole correction) relaxed up to 6 Å on each side of the interface, and the same atoms of each slab alone, for up to three pairs of endings. The values are those of the pair with the highest work of separation less the cost of its two cuts, which is the potential's less what the bare slabs gain in DFT. Band edges are those of the unstrained bulk crystals in HSE06, plus any spin–orbit shift from r²SCAN in VASP, lined up by the atoms' potentials in each slab's middle, and followed to the interface along any field there.", "check_against_measurements": {"summary": "The valence offsets were compared with published measurements on 103 pairs, whatever face was measured, and the conduction offsets on 40, many of them derived from measured gaps. They were 0.91 and 0.93 eV off (root mean square). Half of the valence offsets were within 0.38 eV, but 19 missed by over 1 eV, and the worst by 3.9 eV. Sorted afterwards, those with a face that is said to be made neutral by a partly filled plane, or with a warning of a field, did no better than predicting no change, and those with a gap of over 6 eV were about 1.2 eV off. The work and the dipole are unchecked. About a fifth of the library was added after this comparison: most of its magnets, ordered alloys and semimetals, every crystal of over 24 atoms, and those with Pr, Nd or a noble gas.", "properties": {"valence offset": {"bar": "missed, with a mean error in a change of 0.92 eV, against a bar of 0.35 and 1.76 for predicting no change", "least_change_taken_as_resolved": "0.95 eV"}, "conduction offset": {"bar": "missed, with a mean error in a change of 0.70 eV, against a bar of 0.35 and 1.42 for predicting no change", "least_change_taken_as_resolved": "0.95 eV"}}}, "warnings": ["Under this face, AlInAs₂'s ordered cell has planes with unlike shares of In and Al, where a random alloy's are alike. So its bare levels and the values belong to this ordering and ending, and needn't be the alloy's.", "AlInAs₂ is a small ordered cell, which stands for a crystal whose mixed atoms are usually disordered. Its gap and band edges may differ from a random one's by a few tenths of an eV.", "Nothing tests how far the two crystals would react in time, or whether this interface could be grown. Other faces, endings or oxygen contents can give very different values."], "substrate": {"formula": "AlInAs2", "space_group": "P-4m2", "lattice_lengths_A": [4.14, 4.14, 5.898], "face": "(100)", "cells_in_the_ending": 1, "outer_planes_before_relaxing": "AlAs, InAs at 2.1 Å", "on_the_relaxed_bare_face": "each element's outermost atom lies at a depth of 0.0 Å for As, 0.8 Å for Al and 2.2 Å for In", "hse06_gap_eV": 1.4, "r2scan_rvv10_gap_without_spin_orbit_coupling_eV": 1.22, "spin_orbit_coupling_included": true, "bare_ionisation_energy_eV": 5.45, "bare_electron_affinity_eV": 4.05}, "film": {"formula": "Sb2Se3", "space_group": "Pnma", "lattice_lengths_A": [11.993, 3.991, 11.636], "face": "(100)", "cells_in_the_ending": 1, "outer_planes_before_relaxing": "Se, SbSe at 0.9 Å, SbSe at 2.0 Å, SbSe at 3.0 Å", "on_the_relaxed_bare_face": "each element's outermost atom lies at a depth of 0.0 Å for Se and 0.8 Å for Sb", "note": "The lattice lengths are the unstrained crystal's, and the bare levels the strained film's.", "hse06_gap_eV": 1.34, "r2scan_rvv10_gap_without_spin_orbit_coupling_eV": 1.12, "spin_orbit_coupling_included": true, "bare_ionisation_energy_eV": 5.54, "bare_electron_affinity_eV": 4.2}, "fit": "1 cell of Sb₂Se₃(100) on 2 of AlInAs₂(100), with [010] along [010], in 48.8 Å² and 88 atoms; the film is strained by +3.7% and +1.4% in the plane and −1.9% along its normal", "values": {"valence_offset_eV": -0.8, "conduction_offset_eV": -0.86, "work_of_separation_J_per_m2": 0.4, "shortest_distance_across_A": 2.53, "interface_dipole_eV": -0.71, "alignment": "staggered (type II), with the lower conduction edge in Sb₂Se₃ and the higher valence edge in AlInAs₂"}, "standard_errors": {}, "definitions": {"valence_offset_eV": "The film's valence edge less the substrate's.", "conduction_offset_eV": "The film's conduction edge less the substrate's.", "work_of_separation_J_per_m2": "The energy to part the interface into two relaxed slabs, with the film still strained.", "shortest_distance_across_A": "The shortest distance between an atom of the substrate and one of the film.", "interface_dipole_eV": "How far joining raises the film's levels against the substrate's, from where a common vacuum level puts them."}, "search": ["the learned potential PET-MAD, with D3's dispersion, relaxed 32 placings of 2 pairs of endings, and has a work of separation of 0.43 J/m² for this one", "AlInAs₂ ends, before relaxing and in one cell of its face, in AlAs, InAs at 2.1 Å", "Sb₂Se₃ ends, before relaxing and in one cell of its face, in Se, SbSe at 0.9 Å, SbSe at 2.0 Å, SbSe at 3.0 Å", "AlInAs₂'s indices are on its ordered cell's axes, and its (100) is the (110) face of its parent zincblende"], "other_endings": ["in the same DFT with AlInAs₂ ending in InAs, AlAs at 2.1 Å, which ranks 0.07 J/m² behind: valence offset −0.70 eV, conduction offset −0.76 eV, dipole −0.49 eV and work of separation 0.34 J/m², with a bare ionisation energy of 5.33 eV for AlInAs₂ and Se–In nearest across (its joined cell's furthest atom, of Sb, moved 0.75 Å)"], "bonding": "shortest distance across 2.53 Å (Se–Al, the film's atom first); contacts within 1.17 times their covalent radii and 0.7 Å of both atoms' shortest: Se–Al 2.0 per nm² at 2.53 Å, Sb–As 2.0 per nm² at 2.99 Å", "structure": {"cell_A": [[4.14, 0.0, 0.0], [0.0, 11.796, 0.0], [0.0, 0.0, 61.44]], "symbols": "In As Al As In As Al As In As Al As In As Al As In As Al As In As Al As In As Al As In As Al As In As Al As In As Al As In As Al As In As Al As Se Sb Se Se Sb Sb Se Se Sb Se Se Sb Se Se Sb Sb Se Se Sb Se Se Sb Se Se Sb Sb Se Se Sb Se Se Sb Se Se Sb Sb Se Se Sb Se", "substrate_atoms": 48, "positions_from_the_learned_potential_A": [[4.14, 11.36, 7.3], [2.07, 4.08, 6.64], [2.07, 2.95, 8.83], [0.0, 1.6, 8.89], [0.0, 11.78, 10.99], [2.07, 4.27, 10.95], [2.07, 2.95, 13.03], [0.0, 1.6, 13.03], [0.0, 0.0, 15.1], [2.07, 4.3, 15.1], [2.07, 2.95, 17.17], [0.0, 1.6, 17.17], [0.0, 0.0, 19.24], [2.07, 4.3, 19.24], [2.07, 2.95, 21.31], [0.0, 1.6, 21.31], [0.0, 0.0, 23.38], [2.07, 4.3, 23.38], [2.07, 2.93, 25.45], [4.14, 1.58, 25.48], [4.13, 0.03, 27.64], [2.06, 4.3, 27.49], [2.04, 2.87, 29.5], [4.11, 1.56, 29.75], [4.14, 5.46, 7.3], [2.07, 9.97, 6.64], [2.07, 8.85, 8.83], [0.0, 7.5, 8.89], [0.0, 5.88, 10.99], [2.07, 10.16, 10.95], [2.07, 8.85, 13.03], [0.0, 7.5, 13.03], [0.0, 5.9, 15.1], [2.07, 10.2, 15.1], [2.07, 8.85, 17.17], [0.0, 7.5, 17.17], [0.0, 5.9, 19.24], [2.07, 10.2, 19.24], [2.07, 8.85, 21.31], [0.0, 7.5, 21.31], [0.0, 5.9, 23.38], [2.07, 10.2, 23.38], [2.06, 8.83, 25.41], [4.13, 7.48, 25.46], [4.13, 5.9, 27.58], [2.06, 10.22, 27.45], [2.06, 8.42, 29.06], [4.13, 7.35, 29.8], [0.2, 10.44, 54.8], [2.27, 8.75, 54.0], [2.27, 1.66, 53.99], [0.2, 6.67, 52.95], [0.2, 0.48, 52.77], [2.26, 4.43, 51.97], [2.27, 9.67, 51.61], [0.2, 3.02, 50.89], [0.18, 7.77, 50.62], [2.27, 5.98, 49.83], [0.2, 0.08, 48.88], [2.26, 1.85, 48.12], [2.26, 8.92, 47.9], [0.2, 3.78, 47.08], [0.19, 10.24, 46.78], [2.27, 6.13, 46.05], [2.26, 0.81, 45.76], [0.2, 7.47, 44.94], [0.2, 2.73, 44.71], [2.27, 4.5, 43.95], [0.2, 10.4, 42.99], [2.27, 8.63, 42.24], [2.28, 1.56, 42.02], [0.2, 6.69, 41.2], [0.2, 0.24, 40.88], [2.27, 4.35, 40.18], [2.27, 9.67, 39.87], [0.2, 3.01, 39.06], [0.2, 7.75, 38.83], [2.27, 5.98, 38.07], [4.09, 0.26, 37.03], [1.81, 2.16, 36.12], [2.03, 9.13, 36.14], [4.08, 3.81, 34.99], [4.08, 10.61, 34.91], [2.02, 6.87, 34.71], [2.01, 0.73, 33.89], [4.09, 7.5, 33.16], [4.09, 2.62, 32.57], [2.03, 4.21, 31.6]], "relaxed_positions_A": [[4.14, 11.36, 7.3], [2.07, 4.08, 6.64], [2.07, 2.95, 8.83], [0.0, 1.6, 8.89], [0.0, 11.78, 10.99], [2.07, 4.27, 10.95], [2.07, 2.95, 13.03], [0.0, 1.6, 13.03], [0.0, 0.0, 15.1], [2.07, 4.3, 15.1], [2.07, 2.95, 17.17], [0.0, 1.6, 17.17], [0.0, 0.0, 19.24], [2.07, 4.3, 19.24], [2.07, 2.95, 21.31], [0.0, 1.6, 21.31], [0.0, 0.0, 23.38], [2.07, 4.3, 23.38], [2.07, 2.94, 25.45], [4.14, 1.58, 25.5], [4.13, 0.01, 27.63], [2.06, 4.32, 27.49], [2.05, 2.86, 29.47], [4.12, 1.54, 29.77], [4.14, 5.46, 7.3], [2.07, 9.97, 6.64], [2.07, 8.85, 8.83], [0.0, 7.5, 8.89], [0.0, 5.88, 10.99], [2.07, 10.16, 10.95], [2.07, 8.85, 13.03], [0.0, 7.5, 13.03], [0.0, 5.9, 15.1], [2.07, 10.2, 15.1], [2.07, 8.85, 17.17], [0.0, 7.5, 17.17], [0.0, 5.9, 19.24], [2.07, 10.2, 19.24], [2.07, 8.85, 21.31], [0.0, 7.5, 21.31], [0.0, 5.9, 23.38], [2.07, 10.2, 23.38], [2.06, 8.83, 25.41], [4.13, 7.48, 25.47], [4.13, 5.91, 27.6], [2.06, 10.21, 27.47], [2.06, 8.41, 29.09], [4.13, 7.34, 29.84], [0.16, 10.44, 54.78], [2.23, 8.75, 53.99], [2.23, 1.66, 53.98], [0.15, 6.67, 52.93], [0.16, 0.48, 52.75], [2.22, 4.43, 51.95], [2.23, 9.67, 51.59], [0.15, 3.02, 50.87], [0.14, 7.77, 50.6], [2.22, 5.98, 49.81], [0.15, 0.08, 48.86], [2.22, 1.85, 48.1], [2.22, 8.92, 47.88], [0.16, 3.78, 47.06], [0.15, 10.24, 46.76], [2.23, 6.13, 46.03], [2.22, 0.81, 45.74], [0.16, 7.47, 44.92], [0.15, 2.73, 44.69], [2.23, 4.5, 43.93], [0.16, 10.4, 42.97], [2.23, 8.63, 42.22], [2.23, 1.56, 42.0], [0.16, 6.69, 41.18], [0.16, 0.24, 40.86], [2.23, 4.35, 40.16], [2.23, 9.67, 39.85], [0.16, 3.01, 39.04], [0.15, 7.74, 38.81], [2.22, 5.98, 38.05], [4.1, 0.23, 37.04], [1.84, 2.14, 36.11], [2.03, 9.08, 36.14], [4.08, 3.8, 35.04], [4.1, 10.6, 34.91], [2.02, 6.84, 34.71], [2.01, 0.69, 33.89], [4.09, 7.49, 33.14], [4.11, 2.63, 32.55], [2.04, 4.21, 31.61]], "largest_force_eV_per_A": 0.03}, "run_times": ["structure search with the learned potential PET-MAD and D3 (88 atoms): 372 s on 16 vCPUs (AMD EPYC).", "r²SCAN+rVV10 potentials and edges of a bulk crystal in our DFT code, 2 runs (4 to 20 atoms): 4 to 27 s each on 16 vCPUs (AMD EPYC).", "HSE06 band edges of a bulk crystal in our DFT code, 2 runs (4 to 20 atoms): 7 to 43 s each on 16 vCPUs (AMD EPYC).", "r²SCAN+rVV10 relaxation of a slab in our DFT code, 5 runs (40 to 88 atoms): 44 to 315 s each on 16 vCPUs (AMD EPYC, Intel Xeon).", "r²SCAN+rVV10 single point of a slab in our DFT code, 5 runs (40 to 88 atoms): 29 to 229 s each on 16 vCPUs (AMD EPYC)."]}